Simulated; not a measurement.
{"material": "Pm-3m ScPt₃(111) on P6₃/mmc BN(0001)", "family": "metals on semiconductors and insulators", "design": {"substrate": "BN", "film": "ScPt3", "fit": 1}, "method": "One abrupt interface between two stoichiometric slabs in vacuum, at 0 K, with the film strained to the substrate. Indices are on the axes of each space group's standard setting. Each crystal was relaxed beforehand in r²SCAN+rVV10 in VASP. The learned potential PET-MAD ranked its faces and endings, and with D3 chose the arrangement, and but for magnetic metals and some other magnets set the film's thinning and inner displacements and each slab's far face, which DFT holds as they are. r²SCAN+rVV10 in our DFT code (PAW, 480 eV, dipole correction) relaxed up to 6 Å on each side of the interface, and the same atoms of each slab alone, for up to three pairs of endings. The values are those of the pair with the highest work of separation less the cost of its two cuts, which is the potential's less what the bare slabs gain in DFT. Band edges are those of the unstrained bulk crystals in HSE06, plus any spin–orbit shift from r²SCAN in VASP, lined up by the atoms' potentials in each slab's middle, and followed to the interface along any field there.", "check_against_measurements": {"summary": "The barriers were compared with published measurements on 249 pairs, whatever face was measured and with a pair's two barriers related by its measured gap, and were 0.45 eV off for electrons and 0.53 for holes (root mean square), with the largest misses on wide gaps. Their differences between two substrates under one metal beat predicting none, though for electrons only narrowly without the gaps of over 5 eV, but those between two metals on one substrate didn't: they were 0.44 eV off against 0.38, though 70% of those measured at 0.2 eV or more had the right sign. The works were compared with those of 62 pairs, mostly from liquid drops on ceramics or glass and then raised by 28% (the median by which the solid metals' calculated surface energies exceed their liquids' measured surface tensions), and were 0.76 J/m² too high on average, most of all on nitrides, SiC and diamond, and their differences were worse than predicting none (1.04 against 0.54 J/m²). The dipole is unchecked. Where two metals' barriers were calculated to differ by 0.65 eV or more, the measured difference was typically a third of that, so a ranking of metals is the calculation's, and may not hold in real contacts. The 25 electron barriers that were calculated at 0.6 eV or less, with 1.5 eV or more for holes, were 0.5 eV too low on average. About a fifth of the library was added after this comparison: most of its magnets, ordered alloys and semimetals, every crystal of over 24 atoms, and those with Pr, Nd or a noble gas. Eleven electron barriers with those metals, seven of them Cr's, were then 0.77 eV off, or 0.43 without Cr on BN, which was 2.2 eV too low. Three more were stopped unfinished.", "properties": {"electron barrier": {"bar": "missed, with an error in a change of substrate of 0.63 eV, against a bar of 0.40 and 1.31 for predicting no change", "least_change_taken_as_resolved": "0.65 eV"}, "hole barrier": {"bar": "missed, with an error in a change of substrate of 0.80 eV, against a bar of 0.40 and 1.71 for predicting no change", "least_change_taken_as_resolved": "0.8 eV"}}, "failed": {"a barrier's change between two metals on one substrate": "an error of 0.44 eV, against a bar of 0.40 and 0.38 for predicting no change", "work of separation": "an error in a change of 1.04 J/m², against a bar of 0.45 and 0.54 for predicting no change"}}, "known_limit": "Against measurements of liquid metals on crystals with a gap, this method's works of separation did worse than predicting no change. They are those of ideal, clean faces, and can be many times the measured ones, above all on diamond, SiC and nitrides.", "warnings": ["Nothing tests how far the two crystals would react in time, or whether this interface could be grown. Other faces, endings or oxygen contents can give very different values."], "substrate": {"formula": "BN", "space_group": "P6_3/mmc", "lattice_lengths_A": [2.502, 2.502, 6.471], "face": "(0001)", "cells_in_the_ending": 1, "outer_planes_before_relaxing": "BN, BN at 3.2 Å", "on_the_relaxed_bare_face": "each element's outermost atom lies at a depth of 0.0 Å for N and 0.0 Å for B", "hse06_gap_eV": 5.52, "r2scan_rvv10_gap_without_spin_orbit_coupling_eV": 4.72, "spin_orbit_coupling_included": false, "bare_ionisation_energy_eV": 6.64, "bare_electron_affinity_eV": 1.13}, "film": {"formula": "ScPt3", "space_group": "Pm-3m", "lattice_lengths_A": [3.973, 3.973, 3.973], "face": "(111)", "cells_in_the_ending": 1, "outer_planes_before_relaxing": "ScPt₃, ScPt₃ at 2.3 Å", "on_the_relaxed_bare_face": "each element's outermost atom lies at a depth of 0.0 Å for Sc and 0.0 Å for Pt", "note": "The lattice lengths are the unstrained crystal's, and the bare levels the strained film's.", "bare_work_function_eV": 4.83}, "fit": "3 cells of ScPt₃(111) on 16 of BN(0001), with [11-2] along [11-20], in 86.8 Å² and 264 atoms; the film is strained by +2.8% and +2.8% in the plane and −1.9% along its normal", "values": {"electron_barrier_eV": 2.65, "hole_barrier_eV": 2.86, "work_of_separation_J_per_m2": 0.55, "shortest_distance_across_A": 2.94, "interface_dipole_eV": 1.05}, "standard_errors": {}, "definitions": {"electron_barrier_eV": "The substrate's conduction edge less the Fermi level.", "hole_barrier_eV": "The Fermi level less the substrate's valence edge.", "work_of_separation_J_per_m2": "The energy to part the interface into two relaxed slabs, with the film still strained.", "shortest_distance_across_A": "The shortest distance between an atom of the substrate and one of the film.", "interface_dipole_eV": "How far joining raises the film's levels against the substrate's, from where a common vacuum level puts them."}, "search": ["the learned potential PET-MAD, with D3's dispersion, relaxed 32 placings, and has a work of separation of 0.55 J/m² for this one", "BN ends, before relaxing and in one cell of its face, in BN, BN at 3.2 Å", "ScPt₃ ends, before relaxing and in one cell of its face, in ScPt₃, ScPt₃ at 2.3 Å"], "other_endings": [], "bonding": "shortest distance across 2.94 Å (Sc–N, the film's atom first); contacts within 1.17 times their covalent radii and 0.7 Å of both atoms' shortest: none", "structure": {"cell_A": [[10.009, 0.0, 0.0], [-5.005, 8.668, 0.0], [0.0, 0.0, 44.8]], "symbols": "B N B N B N B N B N B N B N B N B N B N B N B N B N B N B N B N B N B N B N B N B N B N B N B N B N B N B N B N B N B N B N B N B N B N B N B N B N B N B N B N B N B N B N B N B N B N B N B N B N B N B N B N B N B N B N B N B N B N B N B N B N B N B N B N B N B N B N B N B N B N B N B N B N B N B N B N B N B N B N B N B N B N B N B N B N B N B N B N B N B N B N B N B N B N B N B N Sc Pt Pt Pt Sc Pt Pt Pt Sc Pt Pt Pt Sc Pt Pt Pt Sc Pt Pt Pt Sc Pt Pt Pt Sc Pt Pt Pt Sc Pt Pt Pt Sc Pt Pt Pt Sc Pt Pt Pt Sc Pt Pt Pt Sc Pt Pt Pt Sc Pt Pt Pt Sc Pt Pt Pt Sc Pt Pt Pt Sc Pt Pt Pt Sc Pt Pt Pt Sc Pt Pt Pt", "substrate_atoms": 192, "positions_from_the_learned_potential_A": [[0.02, 1.44, 6.93], [1.27, 0.72, 6.93], [1.24, 0.71, 10.25], [-0.01, 1.44, 10.25], [0.0, 1.44, 13.62], [1.25, 0.72, 13.62], [1.25, 0.72, 16.86], [0.0, 1.44, 16.86], [0.0, 1.46, 20.21], [1.25, 0.73, 20.2], [1.25, 0.75, 23.53], [-0.01, 1.47, 23.51], [-1.23, 3.61, 6.93], [0.02, 2.89, 6.93], [-0.01, 2.88, 10.25], [-1.26, 3.6, 10.25], [-1.25, 3.61, 13.62], [0.0, 2.89, 13.62], [0.0, 2.89, 16.86], [-1.25, 3.61, 16.86], [-1.25, 3.62, 20.21], [0.0, 2.9, 20.2], [-0.0, 2.91, 23.48], [-1.26, 3.64, 23.44], [-2.49, 5.78, 6.93], [-1.23, 5.06, 6.93], [-1.26, 5.05, 10.25], [-2.51, 5.77, 10.25], [-2.5, 5.78, 13.62], [-1.25, 5.06, 13.62], [-1.25, 5.06, 16.86], [-2.5, 5.78, 16.86], [-2.5, 5.79, 20.21], [-1.25, 5.07, 20.21], [-1.26, 5.08, 23.45], [-2.51, 5.8, 23.49], [-3.74, 7.95, 6.93], [-2.49, 7.22, 6.93], [-2.51, 7.21, 10.25], [-3.76, 7.94, 10.25], [-3.75, 7.95, 13.62], [-2.5, 7.22, 13.62], [-2.5, 7.22, 16.86], [-3.75, 7.95, 16.86], [-3.75, 7.96, 20.21], [-2.5, 7.23, 20.2], [-2.51, 7.25, 23.5], [-3.76, 7.97, 23.52], [2.52, 1.44, 6.93], [3.77, 0.72, 6.93], [3.74, 0.71, 10.25], [2.49, 1.44, 10.25], [2.5, 1.44, 13.62], [3.75, 0.72, 13.62], [3.75, 0.72, 16.86], [2.5, 1.44, 16.86], [2.51, 1.46, 20.2], [3.76, 0.73, 20.2], [3.75, 0.74, 23.5], [2.5, 1.47, 23.5], [1.27, 3.61, 6.93], [2.52, 2.89, 6.93], [2.49, 2.88, 10.25], [1.24, 3.6, 10.25], [1.25, 3.61, 13.62], [2.5, 2.89, 13.62], [2.5, 2.89, 16.86], [1.25, 3.61, 16.86], [1.25, 3.62, 20.21], [2.5, 2.9, 20.2], [2.49, 2.91, 23.53], [1.25, 3.64, 23.49], [0.02, 5.78, 6.93], [1.27, 5.06, 6.93], [1.24, 5.05, 10.25], [-0.01, 5.77, 10.25], [0.0, 5.78, 13.62], [1.25, 5.06, 13.62], [1.25, 5.06, 16.86], [0.0, 5.78, 16.86], [0.0, 5.79, 20.21], [1.25, 5.07, 20.21], [1.25, 5.08, 23.52], [-0.01, 5.8, 23.49], [-1.23, 7.95, 6.93], [0.02, 7.22, 6.93], [-0.01, 7.21, 10.25], [-1.26, 7.94, 10.25], [-1.25, 7.95, 13.62], [0.0, 7.22, 13.62], [0.0, 7.22, 16.86], [-1.25, 7.95, 16.86], [-1.25, 7.96, 20.2], [0.0, 7.24, 20.2], [-0.0, 7.25, 23.5], [-1.26, 7.97, 23.47], [5.02, 1.44, 6.93], [6.27, 0.72, 6.93], [6.25, 0.71, 10.25], [4.99, 1.44, 10.25], [5.0, 1.44, 13.62], [6.26, 0.72, 13.62], [6.26, 0.72, 16.86], [5.0, 1.44, 16.86], [5.01, 1.46, 20.2], [6.26, 0.73, 20.2], [6.25, 0.75, 23.53], [5.0, 1.47, 23.51], [3.77, 3.61, 6.93], [5.02, 2.89, 6.93], [5.0, 2.88, 10.25], [3.74, 3.6, 10.25], [3.75, 3.61, 13.62], [5.0, 2.89, 13.62], [5.0, 2.89, 16.86], [3.75, 3.61, 16.86], [3.76, 3.62, 20.2], [5.01, 2.9, 20.2], [5.0, 2.91, 23.53], [3.75, 3.63, 23.59], [2.52, 5.78, 6.93], [3.77, 5.06, 6.93], [3.74, 5.05, 10.25], [2.49, 5.77, 10.25], [2.5, 5.78, 13.62], [3.75, 5.06, 13.62], [3.75, 5.06, 16.86], [2.5, 5.78, 16.86], [2.5, 5.79, 20.21], [3.76, 5.07, 20.21], [3.75, 5.08, 23.61], [2.5, 5.81, 23.55], [1.27, 7.95, 6.93], [2.52, 7.22, 6.93], [2.49, 7.21, 10.25], [1.24, 7.94, 10.25], [1.25, 7.95, 13.62], [2.5, 7.22, 13.62], [2.5, 7.22, 16.86], [1.25, 7.95, 16.86], [1.25, 7.96, 20.2], [2.51, 7.24, 20.21], [2.49, 7.24, 23.65], [1.25, 7.97, 23.54], [7.52, 1.44, 6.93], [8.77, 0.72, 6.93], [8.75, 0.71, 10.25], [7.5, 1.44, 10.25], [7.51, 1.44, 13.62], [8.76, 0.72, 13.62], [8.76, 0.72, 16.86], [7.51, 1.44, 16.86], [7.51, 1.46, 20.21], [8.76, 0.73, 20.21], [8.75, 0.76, 23.61], [7.5, 1.47, 23.49], [6.27, 3.61, 6.93], [7.52, 2.89, 6.93], [7.5, 2.88, 10.25], [6.25, 3.6, 10.25], [6.26, 3.61, 13.62], [7.51, 2.89, 13.62], [7.51, 2.89, 16.86], [6.26, 3.61, 16.86], [6.26, 3.62, 20.21], [7.51, 2.9, 20.2], [7.5, 2.91, 23.47], [6.25, 3.64, 23.48], [5.02, 5.78, 6.93], [6.27, 5.06, 6.93], [6.25, 5.05, 10.25], [4.99, 5.77, 10.25], [5.0, 5.78, 13.62], [6.26, 5.06, 13.62], [6.26, 5.06, 16.86], [5.0, 5.78, 16.86], [5.01, 5.79, 20.21], [6.26, 5.07, 20.21], [6.25, 5.08, 23.52], [5.0, 5.81, 23.58], [3.77, 7.95, 6.93], [5.02, 7.22, 6.93], [5.0, 7.21, 10.25], [3.74, 7.94, 10.25], [3.75, 7.95, 13.62], [5.0, 7.22, 13.62], [5.0, 7.22, 16.86], [3.75, 7.95, 16.86], [3.76, 7.96, 20.21], [5.01, 7.24, 20.21], [5.01, 7.25, 23.65], [3.75, 7.98, 23.79], [5.43, 5.38, 37.87], [7.9, 1.09, 37.85], [-2.11, 3.89, 37.86], [5.48, 2.49, 37.86], [7.09, 2.49, 35.66], [4.59, 6.82, 35.64], [4.59, 3.94, 35.64], [-2.92, 5.38, 35.64], [-1.25, 5.38, 33.4], [6.26, 3.93, 33.4], [-3.75, 6.82, 33.4], [-1.25, 2.49, 33.4], [5.43, 5.38, 31.15], [7.93, 1.04, 31.15], [-2.08, 3.93, 31.15], [5.43, 2.49, 31.15], [7.1, 2.49, 28.87], [4.59, 6.82, 28.93], [4.59, 3.93, 28.93], [-2.92, 5.38, 28.93], [-1.25, 5.38, 26.76], [6.28, 3.9, 26.71], [-3.73, 6.87, 26.72], [-1.29, 2.49, 26.72], [0.42, 8.27, 37.87], [2.9, 3.97, 37.85], [2.9, 6.78, 37.86], [0.47, 5.38, 37.86], [2.09, 5.38, 35.66], [4.59, 1.04, 35.64], [-0.41, 6.83, 35.64], [2.08, 8.27, 35.64], [3.76, 8.26, 33.4], [1.26, 6.82, 33.4], [6.26, 1.04, 33.4], [3.76, 5.38, 33.4], [0.42, 8.26, 31.15], [2.92, 3.93, 31.15], [2.92, 6.82, 31.15], [0.42, 5.38, 31.15], [2.09, 5.38, 28.87], [4.59, 1.04, 28.92], [-0.42, 6.83, 28.93], [2.09, 8.27, 28.93], [3.76, 8.25, 26.68], [1.27, 6.8, 26.72], [6.29, 1.08, 26.71], [3.71, 5.38, 26.72], [0.42, 2.49, 37.87], [-2.1, 6.86, 37.85], [2.9, 1.0, 37.86], [-4.53, 8.27, 37.86], [-2.92, 8.26, 35.66], [-0.41, 3.93, 35.64], [-0.41, 1.05, 35.64], [2.08, 2.49, 35.64], [3.76, 2.49, 33.4], [1.26, 1.04, 33.4], [1.26, 3.93, 33.4], [-1.25, 8.26, 33.4], [0.42, 2.49, 31.15], [-2.08, 6.82, 31.15], [2.92, 1.04, 31.15], [-4.58, 8.26, 31.15], [-2.91, 8.27, 28.87], [-0.41, 3.93, 28.93], [-0.41, 1.04, 28.92], [2.09, 2.49, 28.93], [3.76, 2.5, 26.74], [1.27, 1.02, 26.71], [1.26, 3.95, 26.7], [-1.28, 8.27, 26.7]], "relaxed_positions_A": [[0.02, 1.44, 6.93], [1.27, 0.72, 6.93], [1.24, 0.71, 10.25], [-0.01, 1.44, 10.25], [0.0, 1.44, 13.62], [1.25, 0.72, 13.62], [1.25, 0.72, 16.86], [0.0, 1.44, 16.86], [-0.0, 1.46, 20.17], [1.25, 0.74, 20.17], [1.24, 0.76, 23.48], [-0.01, 1.48, 23.46], [-1.23, 3.61, 6.93], [0.02, 2.89, 6.93], [-0.01, 2.88, 10.25], [-1.26, 3.6, 10.25], [-1.25, 3.61, 13.62], [0.0, 2.89, 13.62], [0.0, 2.89, 16.86], [-1.25, 3.61, 16.86], [-1.25, 3.63, 20.16], [-0.0, 2.91, 20.16], [-0.01, 2.93, 23.44], [-1.26, 3.65, 23.4], [-2.49, 5.78, 6.93], [-1.23, 5.06, 6.93], [-1.26, 5.05, 10.25], [-2.51, 5.77, 10.25], [-2.5, 5.78, 13.62], [-1.25, 5.06, 13.62], [-1.25, 5.06, 16.86], [-2.5, 5.78, 16.86], [-2.51, 5.8, 20.16], [-1.25, 5.08, 20.16], [-1.26, 5.09, 23.4], [-2.51, 5.82, 23.44], [-3.74, 7.95, 6.93], [-2.49, 7.22, 6.93], [-2.51, 7.21, 10.25], [-3.76, 7.94, 10.25], [-3.75, 7.95, 13.62], [-2.5, 7.22, 13.62], [-2.5, 7.22, 16.86], [-3.75, 7.95, 16.86], [-3.76, 7.97, 20.17], [-2.5, 7.24, 20.16], [-2.51, 7.26, 23.46], [-3.76, 7.98, 23.46], [2.52, 1.44, 6.93], [3.77, 0.72, 6.93], [3.74, 0.71, 10.25], [2.49, 1.44, 10.25], [2.5, 1.44, 13.62], [3.75, 0.72, 13.62], [3.75, 0.72, 16.86], [2.5, 1.44, 16.86], [2.5, 1.47, 20.17], [3.75, 0.74, 20.16], [3.74, 0.76, 23.46], [2.49, 1.48, 23.45], [1.27, 3.61, 6.93], [2.52, 2.89, 6.93], [2.49, 2.88, 10.25], [1.24, 3.6, 10.25], [1.25, 3.61, 13.62], [2.5, 2.89, 13.62], [2.5, 2.89, 16.86], [1.25, 3.61, 16.86], [1.25, 3.63, 20.16], [2.5, 2.91, 20.16], [2.49, 2.93, 23.46], [1.24, 3.65, 23.44], [0.02, 5.78, 6.93], [1.27, 5.06, 6.93], [1.24, 5.05, 10.25], [-0.01, 5.77, 10.25], [0.0, 5.78, 13.62], [1.25, 5.06, 13.62], [1.25, 5.06, 16.86], [0.0, 5.78, 16.86], [-0.0, 5.8, 20.16], [1.25, 5.08, 20.17], [1.24, 5.09, 23.47], [-0.01, 5.81, 23.45], [-1.23, 7.95, 6.93], [0.02, 7.22, 6.93], [-0.01, 7.21, 10.25], [-1.26, 7.94, 10.25], [-1.25, 7.95, 13.62], [0.0, 7.22, 13.62], [0.0, 7.22, 16.86], [-1.25, 7.95, 16.86], [-1.25, 7.97, 20.16], [-0.0, 7.24, 20.17], [-0.01, 7.26, 23.47], [-1.26, 7.99, 23.44], [5.02, 1.44, 6.93], [6.27, 0.72, 6.93], [6.25, 0.71, 10.25], [4.99, 1.44, 10.25], [5.0, 1.44, 13.62], [6.26, 0.72, 13.62], [6.26, 0.72, 16.86], [5.0, 1.44, 16.86], [5.0, 1.46, 20.16], [6.25, 0.74, 20.17], [6.24, 0.76, 23.48], [4.99, 1.49, 23.45], [3.77, 3.61, 6.93], [5.02, 2.89, 6.93], [5.0, 2.88, 10.25], [3.74, 3.6, 10.25], [3.75, 3.61, 13.62], [5.0, 2.89, 13.62], [5.0, 2.89, 16.86], [3.75, 3.61, 16.86], [3.75, 3.63, 20.17], [5.0, 2.91, 20.16], [5.0, 2.93, 23.45], [3.74, 3.64, 23.5], [2.52, 5.78, 6.93], [3.77, 5.06, 6.93], [3.74, 5.05, 10.25], [2.49, 5.77, 10.25], [2.5, 5.78, 13.62], [3.75, 5.06, 13.62], [3.75, 5.06, 16.86], [2.5, 5.78, 16.86], [2.5, 5.8, 20.17], [3.75, 5.08, 20.17], [3.74, 5.1, 23.52], [2.5, 5.82, 23.47], [1.27, 7.95, 6.93], [2.52, 7.22, 6.93], [2.49, 7.21, 10.25], [1.24, 7.94, 10.25], [1.25, 7.95, 13.62], [2.5, 7.22, 13.62], [2.5, 7.22, 16.86], [1.25, 7.95, 16.86], [1.25, 7.97, 20.17], [2.5, 7.24, 20.17], [2.49, 7.26, 23.56], [1.24, 7.98, 23.48], [7.52, 1.44, 6.93], [8.77, 0.72, 6.93], [8.75, 0.71, 10.25], [7.5, 1.44, 10.25], [7.51, 1.44, 13.62], [8.76, 0.72, 13.62], [8.76, 0.72, 16.86], [7.51, 1.44, 16.86], [7.51, 1.46, 20.17], [8.76, 0.74, 20.17], [8.75, 0.77, 23.52], [7.5, 1.48, 23.43], [6.27, 3.61, 6.93], [7.52, 2.89, 6.93], [7.5, 2.88, 10.25], [6.25, 3.6, 10.25], [6.26, 3.61, 13.62], [7.51, 2.89, 13.62], [7.51, 2.89, 16.86], [6.26, 3.61, 16.86], [6.25, 3.63, 20.16], [7.5, 2.91, 20.16], [7.5, 2.93, 23.43], [6.25, 3.65, 23.42], [5.02, 5.78, 6.93], [6.27, 5.06, 6.93], [6.25, 5.05, 10.25], [4.99, 5.77, 10.25], [5.0, 5.78, 13.62], [6.26, 5.06, 13.62], [6.26, 5.06, 16.86], [5.0, 5.78, 16.86], [5.0, 5.8, 20.17], [6.25, 5.08, 20.17], [6.25, 5.09, 23.47], [4.99, 5.82, 23.5], [3.77, 7.95, 6.93], [5.02, 7.22, 6.93], [5.0, 7.21, 10.25], [3.74, 7.94, 10.25], [3.75, 7.95, 13.62], [5.0, 7.22, 13.62], [5.0, 7.22, 16.86], [3.75, 7.95, 16.86], [3.75, 7.96, 20.17], [5.0, 7.24, 20.17], [5.0, 7.26, 23.56], [3.74, 7.99, 23.67], [5.42, 5.37, 37.82], [7.9, 1.07, 37.8], [-2.11, 3.88, 37.8], [5.47, 2.48, 37.8], [7.09, 2.48, 35.61], [4.59, 6.81, 35.58], [4.59, 3.93, 35.58], [-2.92, 5.37, 35.58], [-1.25, 5.36, 33.35], [6.26, 3.92, 33.35], [-3.75, 6.81, 33.35], [-1.25, 2.48, 33.35], [5.42, 5.36, 31.1], [7.92, 1.03, 31.1], [-2.09, 3.92, 31.1], [5.42, 2.48, 31.1], [7.09, 2.48, 28.84], [4.59, 6.82, 28.87], [4.59, 3.92, 28.87], [-2.92, 5.37, 28.87], [-1.25, 5.37, 26.65], [6.27, 3.89, 26.66], [-3.75, 6.83, 26.67], [-1.29, 2.47, 26.67], [0.42, 8.26, 37.82], [2.9, 3.96, 37.8], [2.89, 6.77, 37.8], [0.47, 5.37, 37.8], [2.08, 5.36, 35.61], [4.59, 1.03, 35.58], [-0.41, 6.81, 35.58], [2.08, 8.25, 35.58], [3.75, 8.25, 33.35], [1.25, 6.81, 33.35], [6.26, 1.03, 33.35], [3.75, 5.36, 33.35], [0.42, 8.25, 31.1], [2.92, 3.92, 31.1], [2.92, 6.81, 31.1], [0.42, 5.36, 31.1], [2.08, 5.36, 28.84], [4.58, 1.04, 28.87], [-0.42, 6.81, 28.87], [2.1, 8.26, 28.87], [3.76, 8.25, 26.6], [1.28, 6.79, 26.68], [6.27, 1.04, 26.66], [3.72, 5.37, 26.68], [0.42, 2.48, 37.82], [-2.11, 6.85, 37.8], [2.89, 0.99, 37.8], [-4.54, 8.26, 37.8], [-2.92, 8.25, 35.61], [-0.41, 3.92, 35.58], [-0.41, 1.04, 35.58], [2.08, 2.48, 35.58], [3.75, 2.48, 33.35], [1.25, 1.03, 33.35], [1.25, 3.92, 33.35], [-1.25, 8.25, 33.35], [0.42, 2.48, 31.1], [-2.09, 6.81, 31.1], [2.92, 1.03, 31.1], [-4.59, 8.25, 31.1], [-2.92, 8.26, 28.84], [-0.41, 3.93, 28.87], [-0.42, 1.03, 28.87], [2.09, 2.48, 28.87], [3.76, 2.49, 26.64], [1.26, 1.0, 26.67], [1.25, 3.93, 26.65], [-1.28, 8.26, 26.66]], "largest_force_eV_per_A": 0.097}, "run_times": ["structure search with the learned potential PET-MAD and D3 (264 atoms): 857 s on 16 vCPUs (AMD EPYC).", "r²SCAN+rVV10 potentials and edges of a bulk crystal in our DFT code (4 atoms): 3 s on 16 vCPUs (AMD EPYC).", "HSE06 band edges of a bulk crystal in our DFT code (4 atoms): 4 s on 16 vCPUs (AMD EPYC).", "r²SCAN+rVV10 relaxation of a slab in our DFT code, 3 runs (72 to 264 atoms): 104 to 583 s each on 16 vCPUs (AMD EPYC, Intel Xeon).", "r²SCAN+rVV10 single point of a slab in our DFT code (264 atoms): 206 s on 60 vCPUs (AMD EPYC).", "r²SCAN+rVV10 single point of a slab in our DFT code, 2 runs (72 to 192 atoms): 149 to 181 s each on 16 vCPUs (Intel Xeon)."]}